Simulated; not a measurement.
{"material": "amorphous As₅₇Te₃₈.₇Se₄.₃", "family": "chalcogenide glasses", "design": {"Ge": 0, "As": 57, "Sb": 0, "Si": 0, "Ga": 0, "chalcogens": {"Te": 90, "Se": 10}}, "nominal_atomic_percent": {"As": 57, "Te": 38.7, "Se": 4.3}, "method": "One small cell of this glass, which a learned potential quenched from the melt. r²SCAN-D3 in the DFT code relaxed the atoms without spin, in a cell whose volume the potential had set, and HSE06 was run on the result. A gap lies between a cell's highest filled and lowest empty levels at Γ. The gap without tail states leaves about four orbitals per hundred atoms out of each band. The formation energy is from the elements' crystals, with no correction. The quench is many orders of magnitude faster than any real melt's, and the glass has no hydrogen or pores, so a deposited film may be denser or lighter. This composition may crystallise or unmix when it is really melted. In tests r²SCAN-D3 lowered the potential's resting cells by 20 to 75 meV/atom, so the potential's structures are approximate.", "check_against_measurements": "None of these values has been checked against measurements.", "atoms_in_the_cell": {"As": 46, "Se": 3, "Te": 31}, "shows_crystalline_order": false, "formation_energy_ev_per_atom": 0.117, "r2scan_gap_ev": 0.308, "r2scan_gap_without_tail_states_ev": 1.035, "hse06_gap_ev": 0.436, "hse06_gap_without_tail_states_ev": 1.367, "relaxation": {"converged": true, "steps": 15, "energy_change_ev": -1.995, "largest_force_left_ev_per_angstrom": 0.044}, "structure_from_the_learned_potential": {"cubic_cell_side_angstrom": 13.501, "positions_angstrom": {"As": [[2.145, 6.848, 7.844], [9.871, 4.281, 4.215], [6.516, 5.178, 2.811], [10.771, 9.623, 8.647], [4.839, 7.423, 5.471], [7.636, 5.016, 5.026], [10.615, 12.787, 10.434], [0.718, 5.846, 0.465], [2.843, 10.248, 7.138], [0.226, 4.466, 2.456], [9.034, 8.07, 3.761], [10.585, 9.424, 2.304], [13.049, 12.846, 3.059], [5.771, 10.531, 3.652], [6.939, 2.605, 5.105], [3.089, 13.223, 8.539], [10.43, 5.737, 1.022], [2.516, 2.166, 5.902], [11.181, 13.019, 1.426], [4.363, 5.97, 13.493], [12.191, 11.309, 13.413], [1.936, 12.728, 0.031], [2.511, 8.257, 5.655], [9.168, 1.897, 4.191], [13.391, 13.107, 12.163], [1.434, 4.166, 12.228], [4.445, 1.417, 7.308], [2.546, 8.887, 9.199], [0.826, 10.765, 1.093], [13.164, 5.151, 5.811], [6.715, 0.559, 9.524], [12.379, 13.044, 8.658], [7.879, 0.725, 11.714], [2.578, 7.348, 1.144], [4.982, 8.475, 9.419], [11.434, 6.699, 11.291], [10.813, 11.355, 5.355], [11.019, 3.933, 6.388], [9.391, 11.605, 2.445], [12.343, 10.952, 7.305], [12.194, 7.249, 0.089], [6.075, 2.707, 2.775], [8.655, 1.706, 8.331], [9.853, 1.663, 10.512], [0.55, 11.859, 10.104], [5.593, 2.745, 10.108]], "Se": [[12.751, 6.292, 3.681], [6.617, 2.691, 12.293], [12.19, 9.845, 4.048]], "Te": [[1.156, 13.44, 6.176], [5.685, 10.074, 11.483], [8.827, 11.513, 9.037], [12.317, 1.116, 4.921], [3.447, 3.635, 0.751], [3.82, 0.426, 3.513], [6.834, 8.449, 2.327], [12.517, 7.268, 7.278], [10.059, 5.956, 7.774], [2.14, 1.638, 10.08], [1.882, 9.117, 12.815], [9.578, 9.16, 12.401], [12.821, 4.587, 10.45], [3.192, 10.029, 3.461], [4.076, 5.499, 3.807], [8.02, 11.242, 0.201], [11.748, 3.462, 1.044], [7.5, 7.432, 11.9], [3.244, 5.752, 11.134], [12.724, 9.583, 10.487], [8.788, 9.674, 5.824], [5.529, 12.375, 1.746], [9.354, 5.169, 12.159], [4.365, 12.536, 10.977], [4.633, 5.893, 7.602], [5.562, 13.208, 5.642], [7.531, 4.019, 8.797], [8.355, 1.994, 1.701], [1.087, 1.065, 1.716], [1.202, 3.29, 8.012], [5.445, 10.237, 7.514]]}}, "structure_relaxed_by_dft": {"cubic_cell_side_angstrom": 13.501, "positions_angstrom": {"As": [[2.089, 6.742, 8.148], [9.787, 4.411, 4.348], [6.644, 5.377, 2.858], [10.509, 9.749, 8.411], [4.815, 7.428, 5.742], [7.624, 5.306, 5.124], [10.524, 12.717, 10.53], [0.692, 5.513, 0.53], [2.514, 10.111, 7.078], [0.043, 4.153, 2.456], [8.962, 8.257, 3.721], [10.606, 9.541, 2.324], [13.161, 12.837, 2.723], [5.667, 10.506, 3.496], [6.818, 2.888, 5.373], [3.329, 13.038, 8.709], [10.243, 5.413, 0.82], [2.603, 2.044, 6.015], [11.253, 12.968, 1.104], [4.259, 6.118, 0.48], [12.105, 11.117, 13.172], [1.901, 12.274, 13.296], [2.387, 7.931, 5.871], [9.015, 2.05, 4.558], [13.358, 12.905, 11.993], [1.79, 4.012, 12.283], [4.509, 1.311, 7.445], [2.405, 8.955, 9.309], [0.614, 10.506, 1.036], [13.199, 5.282, 5.673], [6.929, 0.834, 9.519], [12.149, 13.198, 8.694], [7.823, 1.021, 11.859], [2.242, 7.255, 1.48], [4.87, 8.709, 9.428], [11.959, 6.309, 11.137], [10.325, 11.771, 5.346], [11.094, 4.075, 6.454], [9.418, 11.675, 2.17], [11.957, 11.269, 7.182], [12.19, 6.851, 0.069], [6.079, 2.931, 2.939], [9.167, 1.751, 8.527], [10.028, 1.608, 10.821], [0.379, 11.852, 9.818], [5.957, 3.148, 9.943]], "Se": [[12.678, 6.147, 3.504], [6.822, 3.226, 12.194], [11.908, 10.359, 4.163]], "Te": [[1.216, 13.282, 5.93], [5.404, 9.755, 11.785], [8.625, 11.512, 9.157], [12.549, 0.977, 4.685], [3.668, 3.665, 1.158], [4.021, 0.268, 3.385], [6.816, 8.576, 2.181], [12.728, 7.535, 6.941], [10.473, 6.062, 8.037], [2.254, 1.612, 10.03], [1.642, 8.734, 12.874], [9.427, 8.895, 12.427], [13.099, 3.962, 10.784], [3.228, 9.709, 3.336], [4.232, 5.562, 3.944], [8.286, 11.28, 13.299], [11.426, 3.098, 1.29], [7.07, 7.482, 11.95], [3.468, 5.878, 11.439], [12.506, 9.566, 10.12], [8.464, 9.861, 5.735], [5.608, 12.432, 1.567], [9.615, 5.207, 11.741], [4.577, 13.109, 11.011], [4.608, 5.795, 7.819], [5.827, 13.441, 5.602], [7.967, 4.087, 8.435], [8.269, 1.776, 2.012], [1.436, 0.857, 1.338], [1.219, 3.26, 7.893], [5.073, 10.602, 7.499]]}}, "run_times": ["a learned potential's quench at 0.5 K/ps in LAMMPS, 4 melts to a run, 4 runs (400 atoms): 6,192 to 6,253 s each on 4 vCPUs (AMD EPYC).", "a learned potential's quench of 6 small cells in LAMMPS (80 atoms): 255 s on 4 vCPUs (Intel Xeon).", "r²SCAN-D3 relaxation, 6 runs (80 to 81 atoms): 163 to 577 s each on 16 vCPUs (AMD EPYC, Intel Xeon).", "r²SCAN-D3 single point, 6 runs (80 to 81 atoms): 10 to 24 s each on 16 vCPUs (AMD EPYC).", "HSE06 single point, 6 runs (80 to 81 atoms): 35 to 74 s each on 16 vCPUs (AMD EPYC, Intel Xeon)."]}